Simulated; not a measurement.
{"property": "nucleation of a metal on a surface: a small cluster, flat against heaped", "metal": "Au", "atoms": 3, "substrate": "monolayer 1T-PtSe₂", "series": ["Au clusters on monolayer 1T-PtSe₂, by the number of atoms", "Clusters of 3 atoms on monolayer 1T-PtSe₂, by the metal", "Clusters of 3 Au atoms, by the substrate"], "slab": "It's one free-standing layer. Its cell has 48 atoms.", "method": "Plane-wave PAW DFT, with a dipole correction, a 2×2 k-mesh and 0.03 eV of Gaussian smearing, from which the energies are extrapolated to none. r²SCAN+rVV10 (cutoff 570 eV) chose the structures. PBEsol (420 eV) and rev-vdW-DF2 (420 eV) relaxed those again wherever they give a value, with no wider search. Each of these has its own lattice constant. In the DFT code each final energy had a search for lower electronic states with collinear spins, which doesn't try every magnetic order. There is no spin–orbit, zero-point or thermal term, and no vibrations were calculated. The free atom is in each method's lowest state, which needn't be the real atom's.", "search": "The learned potentials PET-MAD-S v1.6.0 and PET-OMat-S v1.0.0 (with D3) and a third one relaxed 386 random, grown and altered starts, and any that split or came within 4.3 Å of its periodic image was dropped. r²SCAN+rVV10 at 450 eV on a 1×1 k-mesh shifted off Γ began to relax 16 of their low structures, and went on with 8, of which 3 had the full settings. A potential also chose some of the relaxations' steps, but every structure here ends on DFT's own forces (at most 0.06 eV/Å, or 0.08 in the other relaxed methods).", "definitions": "A cluster is heaped if an atom sits on top of others, or stands over 1.2 Å above one and clearly further from the slab, so an upright one counts. Any other is called flat, and can be tilted, puckered or even three-dimensional. Either may be a saddle. One under which a bond of the slab has parted counts apart, as reacted. Reactions, alloying and defects weren't searched for. But for their difference, the energies are of the lower of flat and heaped, and a positive binding is a gain.", "known_errors": "This method missed our own marks against measurements. In r²SCAN+rVV10, dimers' binding on metals had a median error of 47% (0.09 eV; always guessing the measured median gives 34%), too strong in 6 of 14, with the right sign in 10 of 11 changes over 0.1 eV. Lone atoms' binding, nearly all on metals, had a median error of 26% (0.53 eV; always guessing the measured median gives 15%), too strong in 21 of 26, with the right sign in 48 of 62 changes over 0.1 eV. Whether the flat cluster of six is the lower gave the observed wetting in 50 of 59 pairs, and wrongly said 'wets' in 9 and 'does not wet' in 0, while guessing that metals alone are wetted gets 50. No nitride, silica or passivated face was among these. A search of twice the effort from another seed, on 25 random pairs of this sort, ended over 0.1 eV lower for 8 of 129 structures and as much higher for 1 (by at most 1.2 eV, or 11% of that one's binding against free atoms). It found 6 forms that the first hadn't, and missed 3. With a denser mesh (and a metal one layer thicker) or a wider sheet, the binding per atom of 12 clusters of four against free atoms moved by at most 0.09 eV (2%). Heaped less flat moved by at most 0.11 eV (10% of its mean size), but for one case whose new search missed the lowest heap, by 2.0 eV.", "energies_eV": {"heaped less flat, for the whole cluster (positive if flat is lower)": {"r²SCAN+rVV10": -0.62, "PBEsol": -0.59, "rev-vdW-DF2": -0.53}, "binding per atom, against lone adatoms": {"r²SCAN+rVV10": 0.74, "PBEsol": 0.64, "rev-vdW-DF2": 0.61}, "binding of the last atom, against a lone adatom": {"r²SCAN+rVV10": 1.28, "PBEsol": 1.13, "rev-vdW-DF2": 1.05}, "energy per atom over the bulk metal": {"r²SCAN+rVV10": 1.53, "PBEsol": 1.39, "rev-vdW-DF2": 1.28}, "binding per atom, against free atoms": {"r²SCAN+rVV10": 2.29, "PBEsol": 2.34, "rev-vdW-DF2": 2.09}}, "agreement_on_the_sign": {"heaped less flat, for the whole cluster (positive if flat is lower)": "all 3 methods agree", "binding per atom, against lone adatoms": "all 3 methods agree"}, "structures_in_r²SCAN+rVV10": {"surface_cell_ang": [[14.74, 0.0], [7.37, 12.76]], "flat": {"shape": "planar", "raised_atoms": 0, "distances_between_neighbours_ang": [2.65, 2.65, 2.67], "each_atom's_nearest_in_the_slab_ang": ["Se 2.47", "Se 2.52", "Se 2.47"], "heights_over_the_clean_slab's_highest_atom_but_H_ang": [2.37, 2.46, 2.35], "largest_move_of_a_slab_atom_but_H_ang": 0.08, "bader_charge_e": -0.01, "atoms'_Hirshfeld_moments_muB": [0.0, 0.0, 0.0], "moment_of_the_cell_muB": 0.0, "work_function_eV": 4.58, "binding_within_the_cluster_lifted_off_and_frozen_eV": 3.93, "binding_of_that_frozen_cluster_to_the_slab_eV": 2.32, "distance_to_its_periodic_image_ang": 12.1, "atoms_from_its_middle_ang": ["Au -1.33 0.77 -0.02", "Au 0.00 -1.53 0.07", "Au 1.34 0.76 -0.04"], "nearest_slab_atoms_ang": ["Se 1.91 1.23 -2.40", "Se -1.88 1.23 -2.39", "Se 0.01 -2.06 -2.39"]}, "heaped": {"shape": "planar", "raised_atoms": 1, "distances_between_neighbours_ang": [2.55, 2.6, 3.01], "each_atom's_nearest_in_the_slab_ang": ["Se 2.44", "Se 4.50", "Se 2.52"], "heights_over_the_clean_slab's_highest_atom_but_H_ang": [2.04, 4.07, 1.91], "largest_move_of_a_slab_atom_but_H_ang": 0.23, "bader_charge_e": 0.0, "atoms'_Hirshfeld_moments_muB": [0.0, 0.0, 0.0], "moment_of_the_cell_muB": 0.5, "work_function_eV": 4.58, "binding_within_the_cluster_lifted_off_and_frozen_eV": 3.92, "binding_of_that_frozen_cluster_to_the_slab_eV": 2.95, "distance_to_its_periodic_image_ang": 12.2, "atoms_from_its_middle_ang": ["Au 0.00 -1.52 -0.63", "Au 0.00 0.03 1.39", "Au 0.00 1.49 -0.76"], "nearest_slab_atoms_ang": ["Se 0.00 -2.87 -2.66", "Se 0.00 3.27 -2.55", "Se 1.85 0.25 -2.71", "Se -1.86 0.25 -2.71"]}}, "lone_adatom": {"binding_against_the_free_atom_eV": {"r²SCAN+rVV10": 1.55, "PBEsol": 1.7, "rev-vdW-DF2": 1.47}, "in_r²SCAN+rVV10": {"each_atom's_nearest_in_the_slab_ang": ["Se 2.69, Se 2.69, Se 2.71"], "heights_over_the_clean_slab's_highest_atom_but_H_ang": [1.72], "largest_move_of_a_slab_atom_but_H_ang": 0.06, "bader_charge_e": 0.0, "atoms'_Hirshfeld_moments_muB": [0.1], "moment_of_the_cell_muB": 0.5, "work_function_eV": 4.87}}, "free_atom's_unpaired_electrons": {"r²SCAN+rVV10": 1.0, "PBEsol": 1.0, "rev-vdW-DF2": 1.0, "HSE06+D3(BJ)": 1.0}, "bulk_metal_cohesive_energy_eV": {"r²SCAN+rVV10": 3.82, "PBEsol": 3.73, "rev-vdW-DF2": 3.37}, "clean_slab_in_r²SCAN+rVV10": {"band_edges_from_the_vacuum_on_a_3x3_mesh_through_Gamma_eV": [-5.95, -4.36]}, "other_runs": "Those of the lone adatom, the clean slab and the other references are in this pair's record of two atoms, and each smaller cluster's in its own.", "run_times": ["relaxations with a learned potential, and not DFT, 4 runs (51 atoms): 1 to 11 s each on one shared H100.", "search for a cluster's structures on the learned potential PET-MAD-S v1.6.0 (51 atoms): 235 s on 8 vCPUs (AMD EPYC).", "search for a cluster's structures on the learned potential PET-OMat-S v1.0.0 (51 atoms): 250 s on 8 vCPUs (AMD EPYC).", "r²SCAN+rVV10 points of a first look at a cluster, in the DFT code, 7 runs (51 atoms): 138 to 443 s each on 8 vCPUs (AMD EPYC 9755, Intel Xeon).", "r²SCAN+rVV10 points of a first look at a cluster (first steps chosen on PET-MAD-S v1.6.0, corrected to them), in the DFT code, 3 runs (51 atoms): 168 to 266 s each on 8 vCPUs (AMD EPYC 9755, Intel Xeon).", "r²SCAN+rVV10 points of a first look at a cluster (first steps chosen on PET-OMat-S v1.0.0, corrected to them), in the DFT code, 6 runs (51 atoms): 108 to 292 s each on 8 vCPUs (AMD EPYC, AMD EPYC 9755, Intel Xeon).", "r²SCAN+rVV10 points that relax a cluster (first steps chosen on PET-OMat-S v1.0.0, corrected to them), in the DFT code, 3 runs (51 atoms): 58 to 320 s each on 8 vCPUs (AMD EPYC, Intel Xeon).", "r²SCAN+rVV10 points that relax a cluster, in the DFT code, 3 runs (51 atoms): 132 to 221 s each on 8 vCPUs (AMD EPYC).", "r²SCAN+rVV10 points that relax a cluster, with the search for lower states (first steps chosen on PET-OMat-S v1.0.0, corrected to them), in the DFT code, 2 runs (51 atoms): 563 to 1,012 s each on 16 vCPUs (AMD EPYC, Intel Xeon).", "r²SCAN+rVV10 points that relax a cluster, with the search for lower states, in the DFT code (51 atoms): 710 s on 16 vCPUs (AMD EPYC).", "PBEsol points that relax a cluster, with the search for lower states (first steps chosen on PET-OMat-S v1.0.0, corrected to them), in the DFT code, 2 runs (51 atoms): 161 to 414 s each on 16 vCPUs (AMD EPYC).", "rev-vdW-DF2 points that relax a cluster, with the search for lower states (first steps chosen on PET-OMat-S v1.0.0, corrected to them), in the DFT code, 2 runs (51 atoms): 294 to 307 s each on 16 vCPUs (AMD EPYC, Intel Xeon).", "r²SCAN+rVV10 single points of a cluster lifted off its slab, with the search for lower states, in the DFT code, 2 runs (3 atoms): 73 to 122 s each on 8 vCPUs (Intel Xeon)."]}